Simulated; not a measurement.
{"formula": "Ni4Au2Sn7", "space_group": "C2/m", "property": "orbital make-up of the electronic states", "method": {"name": "r²SCAN, with Löwdin's projections of the states", "program": "our DFT code", "known_error": "In our tests on 61 crystals, our DFT code and VASP agreed within 0.05 eV on a centre and 1 point on a share nine times in ten, but another choice of orbitals often changes a share by 10 to 60% of itself, and typically moves a centre by 0.1 eV, or by 0.3 for an early metal's d and 0.7 for a metal's p."}, "notes": ["Our DFT code projects the states on free atoms' orbitals, made orthogonal by Löwdin's method, and our own script averages over energy, so counts and shares are approximate.", "A shell's centre is the mean energy of the middle 80% of its filled states, over all its element's atoms, and its marks are the means around their 10% and 90% points. Its count includes its share of the bonds, so a formally empty shell has one too.", "Energies are from the Fermi level, and states are counted down to −12 eV, or −17 for Sn 5s and Sn 5p. A shell may have gaps between its marks, so its centre is a mean and needn't be a level. Weight in a distant band can pull a mark far out, and the centre too.", "Densities of states are of both spins, and are converged to about 5%, except beside narrow peaks and in dips. Those at the Fermi level are averaged over about 0.1 eV, so beside a steep edge they take in its tail.", "The rest of the states lies in shells that aren't named, such as most elements' outer s, or in no orbital, as between the atoms. Most metals' empty p shells aren't projected on, so their neighbours' counts and shares take in part of that weight.", "These states are calculated without spin–orbit coupling, which would split Au 5d and Sn 5p."], "structure": {"cell": {"a": 14.487, "b": 4.191, "c": 9.05, "beta": 114.07}, "sites": [["Ni", "4i", 0.1642, 0, 0.6041], ["Ni", "4i", 0.4922, 0, 0.1624], ["Au", "4i", 0.3298, 0, 0.8865], ["Sn", "2a", 0, 0, 0], ["Sn", "4i", 0.0047, 0, 0.6657], ["Sn", "4i", 0.3155, 0, 0.1932], ["Sn", "4i", 0.337, 0, 0.5739]], "relaxed_in": "r²SCAN", "starting_structure": "a guess, made by putting other elements into another crystal's structure, and relaxing or resizing it with learned potentials"}, "values": {"filled_shells": {"Ni 3d": {"electrons_per_atom": 8.9, "centre_eV": -2.11, "lower_mark_eV": -3.6, "upper_mark_eV": -1.2}, "Au 5d": {"electrons_per_atom": 9.6, "centre_eV": -4.98, "lower_mark_eV": -6.0, "upper_mark_eV": -3.2}, "Sn 5s": {"electrons_per_atom": 1.5, "centre_eV": -7.68, "lower_mark_eV": -10.5, "upper_mark_eV": -2.6}, "Sn 5p": {"electrons_per_atom": 2.7, "centre_eV": -3.76, "lower_mark_eV": -8.1, "upper_mark_eV": -0.8}}, "states_at_the_fermi_level_per_eV_per_atom": 0.34, "mean_states_per_eV_per_atom_in_ranges_from_the_fermi_level": {"−1.5 to 0 eV": 0.57, "−0.3 to 0 eV": 0.36, "0 to 0.3 eV": 0.35, "0 to 1.5 eV": 0.35}, "shares_at_the_fermi_level_percent": {"Sn 5p": 45, "Ni 3d": 32, "Sn 5s": 11, "Au 5d": 4, "the rest": 9}, "states_at_the_fermi_level_per_eV_per_atom_of_its_element": {"Ni 3d": 0.36, "Au 5d": 0.087, "Sn 5s": 0.067, "Sn 5p": 0.29}}, "ground_state": {"method": "r²SCAN", "program": "our DFT code", "energy_above_hull_meV_per_atom": 27, "magnetic_order": "none"}, "notes_on_the_results": {"notes": ["Within 1.5 eV of the Fermi level the density of states, per eV and atom and averaged over about 0.1 eV, is highest (1.14) at the lower end of that range. Within 1.5 eV of the Fermi level it is lowest (0.32) at +0.55 eV."]}, "run_times": {"this_property": ["Our DFT code, r²SCAN single point with density of states (13 atoms, 405 k-points, 2,312-point k-mesh for the density of states): 1.8 min on 16 vCPUs (AMD EPYC)."]}}